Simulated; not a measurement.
{"formula": "PbZr3O8", "space_group": "I-42m", "property": "elastic stiffness", "method": {"name": "r²SCAN, from the stresses under strains of about 1% and 0.5%, extrapolated to zero strain, with the atoms relaxed, at 0 K", "program": "dft", "known_error": "In our tests of r²SCAN on semiconductors and insulators without moments, the bulk modulus was typically 6% from the measured one (167 crystals), and the shear modulus 4%, mostly too high (57). None of those tests covers the extrapolation to zero strain, which is least sure for a constant that changes much with the strain."}, "notes": ["The constants are the independent ones, in Voigt's notation, with x along a and y in the plane of a and b.", "The first three moduli are a polycrystal's, as Hill's means of Reuss's and Voigt's bounds, and they give the sound speeds and the Debye temperature. The hydrostatic bulk modulus is a single crystal's, in the limit of zero pressure. The minimum conductivity is Cahill's estimate of what vibrations alone would carry in the same solid fully disordered, at high temperature, and isn't the crystal's.", "An elastically stable crystal can still have unstable vibrations.", "The values leave out spin–orbit coupling.", "The remaining notes are on the crystal's structure and ground state.", "The gap in r²SCAN is typically 20 to 30% too narrow, by our tests."], "caution": "Some of these results are doubtful; see the notes after them.", "values": {"bulk_modulus_GPa": 179, "shear_modulus_GPa": 42.1, "young_modulus_GPa": 117, "poisson_ratio": 0.39, "elastically_stable": true, "elastic_constants_GPa": {"C11": 415, "C12": 130, "C13": 78.9, "C33": 261, "C44": 19.3, "C66": 8.6}, "density_g_per_cm3": 7.18, "hydrostatic_bulk_modulus_GPa": 173, "bulk_modulus_bounds_GPa": [173, 185], "shear_modulus_bounds_GPa": [21.1, 63.0], "universal_anisotropy_index": 10.0, "bulk_over_shear_modulus": 4.26, "young_moduli_along_x_y_z_GPa": [363, 363, 239], "linear_compressibilities_along_x_y_z_per_TPa": [1.4, 1.4, 2.98], "longitudinal_sound_speed_km_per_s": 5.72, "transverse_sound_speed_km_per_s": 2.42, "mean_sound_speed_km_per_s": 2.74, "debye_temperature_K": 359, "minimum_lattice_thermal_conductivity_W_per_m_K": 1.1}, "structure": {"cell": {"a": 5.143, "c": 10.653}, "sites": [["Pb", "2a", 0, 0, 0], ["Zr", "2b", 0, 0, 0.5], ["Zr", "4d", 0, 0.5, 0.25], ["O", "8i", 0.2284, 0.2284, 0.3429], ["O", "8i", 0.2474, 0.2474, 0.0982]], "relaxed_in": "r²SCAN", "starting_structure": "a guess, made by putting other elements into another crystal's structure, and relaxing or resizing it with learned potentials"}, "ground_state": {"method": "r²SCAN", "program": "dft", "energy_above_hull_meV_per_atom": 45, "magnetic_order": "none"}, "notes_on_the_results": {"notes": ["The crystal is so anisotropic that its polycrystal's shear modulus, and what follows from that, is only a rough guide.", "The extrapolation takes each constant to change with the square of the strain. For its size, C₆₆ changes most: it is 17.8 GPa under strains of about 1%, and 10.9 under 0.5%."]}, "run_times": {"this_property": ["r²SCAN relaxation in a fixed cell for the elastic constants, 4 runs (12 atoms, 147 k-points, 6 steps): 13 to 18 s each on 16 vCPUs (AMD EPYC), summing to 64 s.", "r²SCAN relaxation in a fixed cell for the elastic constants, 5 runs (12 atoms, 147 k-points): from 12 s (1 step) to 46 s (5 steps) on 4 vCPUs, summing to 3.0 min.", "Together these used 29 vCPU-minutes."]}}